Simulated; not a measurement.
{"formula": "La6NiIr3", "space_group": "P2_1/m", "property": "orbital make-up of the electronic states", "method": {"name": "r²SCAN, with Löwdin's projections of the states", "program": "our DFT code", "known_error": "In our tests on 61 crystals, our DFT code and VASP agreed within 0.05 eV on a centre and 1 point on a share nine times in ten, but another choice of orbitals often changes a share by 10 to 60% of itself, and typically moves a centre by 0.1 eV, or by 0.3 for an early metal's d and 0.7 for a metal's p."}, "notes": ["Our DFT code projects the states on free atoms' orbitals, made orthogonal by Löwdin's method, and our own script averages over energy, so counts and shares are approximate.", "A shell's centre is the mean energy of the middle 80% of its filled states, over all its element's atoms, and its marks are the means around their 10% and 90% points. Its count includes its share of the bonds, so a formally empty shell has one too.", "Energies are from the Fermi level, and states are counted down to −12 eV, or −17 for La 5d. A shell may have gaps between its marks, so its centre is a mean and needn't be a level. Weight in a distant band can pull a mark far out, and the centre too.", "Densities of states are of both spins, and are converged to about 5%, except beside narrow peaks and in dips. Those at the Fermi level are averaged over about 0.1 eV, so beside a steep edge they take in its tail.", "The rest of the states lies in shells that aren't named, such as most elements' outer s, or in no orbital, as between the atoms. Most metals' empty p shells aren't projected on, so their neighbours' counts and shares take in part of that weight.", "The d shell of La is wide enough to take in part of the neighbours' states, so its weight in the filled states and at the Fermi level can be too high.", "The f shell of La is empty in the free atom, so its count is mixed in from other states, and its weight in the filled states and at the Fermi level depends much on the projection.", "These states are calculated without spin–orbit coupling, which would split Ir 5d."], "values": {"filled_shells": {"La 5d": {"electrons_per_atom": 2.1, "centre_eV": -2.25, "lower_mark_eV": -3.5, "upper_mark_eV": -0.3}, "La 4f": {"electrons_per_atom": 0.2, "centre_eV": -2.16, "lower_mark_eV": -3.2, "upper_mark_eV": -0.4}, "Ir 5d": {"electrons_per_atom": 8.0, "centre_eV": -2.71, "lower_mark_eV": -3.4, "upper_mark_eV": -2.1}, "Ni 3d": {"electrons_per_atom": 8.9, "centre_eV": -1.55, "lower_mark_eV": -1.9, "upper_mark_eV": -1.3}}, "states_at_the_fermi_level_per_eV_per_atom": 0.66, "mean_states_per_eV_per_atom_in_ranges_from_the_fermi_level": {"−1.5 to 0 eV": 0.67, "−0.3 to 0 eV": 0.65, "0 to 0.3 eV": 0.68, "0 to 1.5 eV": 1.13}, "shares_at_the_fermi_level_percent": {"La 5d": 61, "La 4f": 6, "Ir 5d": 6, "Ni 3d": 4, "the rest": 23}, "states_at_the_fermi_level_per_eV_per_atom_of_its_element": {"La 5d": 0.68, "La 4f": 0.065, "Ir 5d": 0.12, "Ni 3d": 0.29}}, "structure": {"cell": {"a": 12.123, "b": 4.204, "c": 12.14, "beta": 110.58}, "sites": [["La", "2e", 0.0566, 0.25, 0.4022], ["La", "2e", 0.1002, 0.25, 0.9406], ["La", "2e", 0.3983, 0.25, 0.5541], ["La", "2e", 0.5693, 0.25, 0.9037], ["La", "2e", 0.7264, 0.25, 0.2413], ["La", "2e", 0.7624, 0.25, 0.7295], ["Ir", "2e", 0.0643, 0.25, 0.1703], ["Ir", "2e", 0.3385, 0.25, 0.9216], ["Ir", "2e", 0.7877, 0.25, 0.4944], ["Ni", "2e", 0.4466, 0.25, 0.3143]], "relaxed_in": "r²SCAN", "starting_structure": "a guess, made by putting other elements into a known structure and scaling its cell"}, "ground_state": {"method": "r²SCAN", "program": "our DFT code", "energy_above_hull_meV_per_atom": 41, "magnetic_order": "none"}, "notes_on_the_results": {"notes": ["Within 1.5 eV of the Fermi level the density of states, per eV and atom and averaged over about 0.1 eV, is highest (2.90) at the lower end of that range. Within 1.5 eV of the Fermi level it is lowest (0.39) at −1.25 eV."]}, "run_times": {"this_property": ["Our DFT code, r²SCAN single point with density of states (20 atoms, 81 k-points, 576-point k-mesh for the density of states): 91 s on 16 vCPUs (AMD EPYC)."]}}